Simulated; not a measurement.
{"series": "Wet etching by H₃PO₄ with H₃O⁺, with 3 further water molecules: Si–OH, with OH or F on the centre", "what_changes": "the number of F groups on the centre", "about": "These values are gathered from the members' own records, and the series may have further members that aren't given here. A pair of members is compared in the methods that have both. The methods disagree on it if two put it in opposite orders, each by more than any stated margin, and it's otherwise too close to tell if one is within that margin. Signs are counted likewise. A percentage is null where the mean size is within the margin. Agreement between methods doesn't show that they're right.", "quantities": [{"quantity": "the free-energy barrier at 25 °C, in kJ/mol, as the largest rise from the separate reactants, their complex or an intermediate", "methods_and_checks": ["Each cluster is a free molecule, whose name gives the bond that breaks after a dash, or as atoms 1 and 2 of its SMILES, and one step's rate isn't a film's etch rate. The functionals' values are def2-TZVPD single points by PySCF 2.15.1, in SMD water unless another continuum is named, on B3LYP-D4's structures, which a learned potential proposed, and with B3LYP-D4's vibrations. Any CCSD(T) is Psi4 1.11's DLPNO, with MP2's correction to the basis limit and ωB97M-V's solvation. The separate reactants are the cluster alone, and the etchant with its waters, each at 1 mol/L but for water, which is pure. Every method's barrier is along the path whose top is the lowest found by ωB97M-V, though it may start from a minimum beside that path, and every method's highest free energy is on that same path, which needn't be the lowest by the other methods. These calculations missed their check against measurements. ωB97M-V's barriers are 13 kJ/mol (17%) off on average for molecules in water, and order 49 of 53 clearly different pairs rightly, but its differences are about as far off as the measured ones are large. Against films' etch rates it's 27 kJ/mol (30%) off for Si, Ge and their compounds, and 44 (54%) too low for metals' oxides. It orders only 24 of 35 clear pairs of films rightly, and wrongly makes nitride faster than silica in dilute HF, and Ge slower than Si in H₂O₂.", "The etchant's parts start together, and the cost of bringing them together from a dilute bath is left out."], "members": [{"member": "Si(OH)₃–OH", "note": "Associative. Its zero leaves out the coming together of H₃PO₄ and H₃O⁺ from a dilute bath, whose free energy is +10 kJ/mol by ωB97M-V at 1 mol/L, from three waters round each.", "ωB97M-V": 62.0, "PBE0-D3(BJ)": 59.7, "r²SCAN-D4": 57.7, "LC-ωPBE-D3(BJ)": 66.7, "ωB97M-V in C-PCM": 70.7}, {"member": "Si(OH)₂F–OH", "note": "Associative. Its zero leaves out the coming together of H₃PO₄ and H₃O⁺ from a dilute bath, whose free energy is +10 kJ/mol by ωB97M-V at 1 mol/L, from three waters round each.", "ωB97M-V": 53.7, "PBE0-D3(BJ)": 52.6, "r²SCAN-D4": 50.2, "LC-ωPBE-D3(BJ)": 57.8, "ωB97M-V in C-PCM": 68.3}, {"member": "Si(OH)F₂–OH", "note": "Associative. Its zero leaves out the coming together of H₃PO₄ and H₃O⁺ from a dilute bath, whose free energy is +10 kJ/mol by ωB97M-V at 1 mol/L, from three waters round each.", "ωB97M-V": 51.1, "PBE0-D3(BJ)": 50.4, "r²SCAN-D4": 47.8, "LC-ωPBE-D3(BJ)": 55.8, "ωB97M-V in C-PCM": 65.5}, {"member": "SiF₃–OH", "note": "Associative. Its zero leaves out the coming together of H₃PO₄ and H₃O⁺ from a dilute bath, whose free energy is +10 kJ/mol by ωB97M-V at 1 mol/L, from three waters round each.", "ωB97M-V": 64.0, "PBE0-D3(BJ)": 60.0, "r²SCAN-D4": 56.1, "LC-ωPBE-D3(BJ)": 67.8, "ωB97M-V in C-PCM": 85.7}], "agreement": {"margin": 4.0, "all methods": {"on_each_member's_sign": {"agree": 4, "disagree": 0}, "on_each_pair's_order": {"agree": 3, "disagree": 0, "too_close_to_tell": 3}}, "PBE0-D3(BJ) against ωB97M-V": {"on_each_member's_sign": {"agree": 4, "disagree": 0}, "on_each_pair's_order": {"agree": 4, "disagree": 0, "too_close_to_tell": 2}, "mean_difference": -2.03, "mean_absolute_difference_as_percent_of_the_mean_size": 3.5, "mean_absolute_difference_in_changes_between_members_as_percent_of_their_mean_size": 23.6}, "r²SCAN-D4 against ωB97M-V": {"on_each_member's_sign": {"agree": 4, "disagree": 0}, "on_each_pair's_order": {"agree": 4, "disagree": 0, "too_close_to_tell": 2}, "mean_difference": -4.75, "mean_absolute_difference_as_percent_of_the_mean_size": 8.2, "mean_absolute_difference_in_changes_between_members_as_percent_of_their_mean_size": 31.1}, "LC-ωPBE-D3(BJ) against ωB97M-V": {"on_each_member's_sign": {"agree": 4, "disagree": 0}, "on_each_pair's_order": {"agree": 4, "disagree": 0, "too_close_to_tell": 2}, "mean_difference": 4.32, "mean_absolute_difference_as_percent_of_the_mean_size": 7.5, "mean_absolute_difference_in_changes_between_members_as_percent_of_their_mean_size": 7.0}, "ωB97M-V in C-PCM against ωB97M-V": {"on_each_member's_sign": {"agree": 4, "disagree": 0}, "on_each_pair's_order": {"agree": 3, "disagree": 0, "too_close_to_tell": 3}, "mean_difference": 14.8, "mean_absolute_difference_as_percent_of_the_mean_size": 25.7, "mean_absolute_difference_in_changes_between_members_as_percent_of_their_mean_size": 83.4}}}, {"quantity": "the path's highest free energy above the separate reactants at 25 °C, in kJ/mol", "methods_and_checks": ["Each cluster is a free molecule, whose name gives the bond that breaks after a dash, or as atoms 1 and 2 of its SMILES, and one step's rate isn't a film's etch rate. The functionals' values are def2-TZVPD single points by PySCF 2.15.1, in SMD water unless another continuum is named, on B3LYP-D4's structures, which a learned potential proposed, and with B3LYP-D4's vibrations. Any CCSD(T) is Psi4 1.11's DLPNO, with MP2's correction to the basis limit and ωB97M-V's solvation. The separate reactants are the cluster alone, and the etchant with its waters, each at 1 mol/L but for water, which is pure. Every method's barrier is along the path whose top is the lowest found by ωB97M-V, though it may start from a minimum beside that path, and every method's highest free energy is on that same path, which needn't be the lowest by the other methods. These calculations missed their check against measurements. ωB97M-V's barriers are 13 kJ/mol (17%) off on average for molecules in water, and order 49 of 53 clearly different pairs rightly, but its differences are about as far off as the measured ones are large. Against films' etch rates it's 27 kJ/mol (30%) off for Si, Ge and their compounds, and 44 (54%) too low for metals' oxides. It orders only 24 of 35 clear pairs of films rightly, and wrongly makes nitride faster than silica in dilute HF, and Ge slower than Si in H₂O₂.", "The etchant's parts start together, and the cost of bringing them together from a dilute bath is left out."], "members": [{"member": "Si(OH)₃–OH", "ωB97M-V": 62.0, "PBE0-D3(BJ)": 59.7, "r²SCAN-D4": 57.7, "LC-ωPBE-D3(BJ)": 66.7, "ωB97M-V in C-PCM": 70.7}, {"member": "Si(OH)₂F–OH", "ωB97M-V": 53.7, "PBE0-D3(BJ)": 52.6, "r²SCAN-D4": 50.2, "LC-ωPBE-D3(BJ)": 57.8, "ωB97M-V in C-PCM": 68.3}, {"member": "Si(OH)F₂–OH", "ωB97M-V": 51.1, "PBE0-D3(BJ)": 50.4, "r²SCAN-D4": 47.8, "LC-ωPBE-D3(BJ)": 55.8, "ωB97M-V in C-PCM": 65.5}, {"member": "SiF₃–OH", "ωB97M-V": 64.0, "PBE0-D3(BJ)": 60.0, "r²SCAN-D4": 56.1, "LC-ωPBE-D3(BJ)": 67.8, "ωB97M-V in C-PCM": 85.7}], "agreement": {"margin": 4.0, "all methods": {"on_each_member's_sign": {"agree": 4, "disagree": 0}, "on_each_pair's_order": {"agree": 3, "disagree": 0, "too_close_to_tell": 3}}, "PBE0-D3(BJ) against ωB97M-V": {"on_each_member's_sign": {"agree": 4, "disagree": 0}, "on_each_pair's_order": {"agree": 4, "disagree": 0, "too_close_to_tell": 2}, "mean_difference": -2.03, "mean_absolute_difference_as_percent_of_the_mean_size": 3.5, "mean_absolute_difference_in_changes_between_members_as_percent_of_their_mean_size": 23.6}, "r²SCAN-D4 against ωB97M-V": {"on_each_member's_sign": {"agree": 4, "disagree": 0}, "on_each_pair's_order": {"agree": 4, "disagree": 0, "too_close_to_tell": 2}, "mean_difference": -4.75, "mean_absolute_difference_as_percent_of_the_mean_size": 8.2, "mean_absolute_difference_in_changes_between_members_as_percent_of_their_mean_size": 31.1}, "LC-ωPBE-D3(BJ) against ωB97M-V": {"on_each_member's_sign": {"agree": 4, "disagree": 0}, "on_each_pair's_order": {"agree": 4, "disagree": 0, "too_close_to_tell": 2}, "mean_difference": 4.32, "mean_absolute_difference_as_percent_of_the_mean_size": 7.5, "mean_absolute_difference_in_changes_between_members_as_percent_of_their_mean_size": 7.0}, "ωB97M-V in C-PCM against ωB97M-V": {"on_each_member's_sign": {"agree": 4, "disagree": 0}, "on_each_pair's_order": {"agree": 3, "disagree": 0, "too_close_to_tell": 3}, "mean_difference": 14.8, "mean_absolute_difference_as_percent_of_the_mean_size": 25.7, "mean_absolute_difference_in_changes_between_members_as_percent_of_their_mean_size": 83.4}}}]}